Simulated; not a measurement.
{"reaction": "Ru(CH3)Cp(CO) + HBr → RuH(CH3)CpBr(CO)", "what": "Oxidative addition in the gas: the metal inserts into the Br–H bond of HBr.", "abbreviations": {"Cp": "cyclopentadienyl, C5H5"}, "about": "One reaction of two uncharged molecules in the gas. The first is a precursor for atomic layer or chemical vapour deposition, a fragment of one or the product of its earlier exchanges, and the other a co-reactant, etchant, by-product or radical that it may meet. Such reactions run where doses overlap, and are only analogues of those on a surface. The reaction was listed by rule, so the same pair may react faster in another way, and its molecules may never have been made. Each is taken as a monomer, though some, such as BH3 and many of Al's, dimerise. Formulas show which atoms are joined, and no multiple bonds.", "method": {"program": "PySCF 2.15.1, in Gaussian basis sets with density fitting. Elements beyond Kr have scalar-relativistic core potentials, and lighter ones no relativity.", "search": "The learned potential OrbMol-v2 searched each molecule's shapes, conformers and spins. It sought the path from random guesses with the bonds half made, and by drawing the free molecules together, and followed each saddle down on both sides. Isomers of one complex are taken to interconvert freely.", "structures": "The lowest few forms of each molecule and the lowest path's saddles were relaxed in ωB97X-D3(BJ), in def2-TZVP with def2-SVP on C and H. So were that path's intermediates, and the reactants' complex and the deepest one where the potential binds them by over 34 kJ/mol, in one whole spin. That functional also gave the harmonic vibrations (by finite differences), the dipoles, the Mayer bond orders and the Hirshfeld charges, whose free atoms are spherical, spin-restricted Hartree–Fock ones.", "energies": "Single points on those structures in def2-TZVPD, with no counterpoise correction. ωB97M-V is the main method, and each molecule has the spin that is lowest in it. Open shells are unrestricted, and so is a singlet saddle, pair's complex or molecule with a partly filled d shell, where ωB97X-D3(BJ) finds that lower. Those states were tested for stability only in that functional, from which the others start. The d⁰ molecules of Cr, Ru and Os were tested too, unless a doubt says otherwise, but are taken as open shells only where all four functionals prefer that by 8 kJ/mol or more, since exact exchange favours it. Other singlet molecules are restricted and untested. r²SCAN has no exact exchange, and usually puts barriers too low. Spin–orbit coupling is left out, but for the levels of free O, OH and halogen atoms, which are from separate first-order PBE0 runs in our DFT code.", "thermal_terms": "Ideal gases at 1 bar, of rigid rotors with unscaled harmonic vibrations, each in one conformer. The entropy of modes under about 100 cm⁻¹ is damped by Grimme's formula. All the methods share these terms.", "rates": "Transition-state theory from the free reactants over each saddle, with Eckart's tunnelling. That is in series with their meeting, as hard spheres 5 Å across, and with the products' parting, by detailed balance with such a meeting (or for a single product, with its falling apart at kT/h). They're forward rates, in the limit of high pressure, with any complex in a steady state. An error of 10 kJ/mol changes one eightfold at 300 °C. The shared entropies' error can be tenfold too, and isn't in the spread."}, "known_errors": ["Against measurements on small molecules, ωB97M-V missed three of our five marks. Its reaction enthalpies are off by 7 kJ/mol on average (8%) in 27 cases with no transition metal, which passed, and by 20 (24%) in 14 with one, which missed. Its 16 rates of abstraction are off threefold on average, which passed. Its 12 other rates are off twentyfold, and their changes between like cases by 106%, which missed. The worst are its only two of transition metals: Ti(NMe2)4 with NH3 is ten million times too slow, for no known reason, and Fe(CO)4 with H2, which changes spin, 20,000 times too fast. Its 20 activation energies are off by 7 kJ/mol (42%), which missed. In that order CCSD(T), which lacks that Ti case, is off by 6%, 16%, elevenfold, eightfold and 21%. Four more cases have no calculated rate. Nearly all the rates are of silanes and germanes, and none is of Mo, W, Ru, Rh or Ir, nor of an exchange between centres, a silylation, an addition to an oxo or a transfer of O.", "In 47 random cases with a rate, most of them small, a separate search from other random starts gave one over ten times higher in 1 (2%), by 300,000 times, and over ten times lower in 2.", "DFT refines only the potential's lowest saddle for a stage, unless that fails. "], "molecules": {"Ru(CH3)Cp(CO)": {"spin": "singlet", "charges_e": ["Ru +0.32"], "dipole_D": 2.62, "symmetry_number": 1}, "HBr": {"spin": "singlet", "reacting_bonds": ["Br–H 1.42 Å, order 0.99"], "charges_e": ["Br -0.10"], "dipole_D": 0.95, "symmetry_number": 1}, "RuH(CH3)CpBr(CO)": {"spin": "singlet", "reacting_bonds": ["Ru–Br 2.50 Å, order 0.86", "Ru–H 1.57 Å, order 0.77"], "charges_e": ["Ru +0.36"], "dipole_D": 5.98, "symmetry_number": 1}}, "the_parted_bond_in_the_product": "Br–H 2.48 Å, order 0.03", "reaction_enthalpy_at_298_K_kJ_mol": {"ωB97M-V": -117.5, "PW6B95-D3(BJ)": -114.7, "PBE0-D3(BJ)": -124.6, "r²SCAN-D4": -133.0, "range": "18.3 kJ/mol, 15% of their mean size", "signs": "agree"}, "of_which_zero_point_kJ_mol": 17.3, "reaction_entropy_at_298_K_J_mol_K": -164.2, "ωB97M-V_reaction_free_energy_at_1_bar_kJ_mol": {"100 °C": -56.1, "200 °C": -39.5, "300 °C": -23.0, "400 °C": -6.4}, "paths": [{"whole_spin": "singlet", "tries": 80, "path": "The lowest found. A lower one may exist.", "stages": [{"no_barrier": "On the potential the free reactants can fall together into the product with no barrier. ωB97X-D3(BJ) single points at 18 places on that approach, from +6 to -144 kJ/mol over those molecules in their lowest spins, show none over 4 kJ/mol, though one between two of them wouldn't show, and that functional and basis tend to bind more than ωB97M-V does."}], "lowest_complexes_found": [{"what": "the reactants' complex", "enthalpy_over_the_free_reactants_at_298_K_kJ_mol": {"ωB97M-V": -56.4, "PW6B95-D3(BJ)": -53.4, "PBE0-D3(BJ)": -59.7, "r²SCAN-D4": -57.1, "range": "6.3 kJ/mol, 11% of their mean size", "signs": "agree"}, "entropy_at_298_K_J_mol_K": -145.1, "parting": ["Br–H 1.43 Å, order 0.93"], "forming": ["Ru–Br 2.51 Å, order 0.51", "Ru–H 3.15 Å, order 0.02"], "charge_on_the_first_reactants_atoms_e": -0.18}]}], "rates": {"no_saddle": "The methods enter only by the reaction's free energy, so their agreement says nothing of the rate's error.", "°C": [100, 200, 300, 400], "log10_rate_constant_cm3_per_molecule_and_s": {"hard spheres": [-9.5, -9.5, -9.4, -9.4]}, "ωB97M-V_log10_chance_per_collision": [0.0, 0.0, 0.0, 0.0], "ωB97M-V_limited_at_300_°C_by": "the reactants' meeting, so this is only a ceiling, and the need to line up can make the real rate far lower"}, "doubts": ["A single product has to lose its energy in collisions, so at a reactor's low pressure the rate can be far lower, or the product may fall apart in another way.", "Some of these results are doubtful; see the notes after them."], "notes_on_the_results": {"doubts": ["In ωB97X-D3(BJ) RuH(CH3)CpBr(CO) has a singlet form at least 62 kJ/mol lower, in which a new C–H bond has formed, so it may not last."]}, "run_times": ["search over shapes, conformers and spins, with the learned potential OrbMol-v2, 3 runs (2 to 19 atoms): 14 to 99 s each on 4 vCPUs (AMD EPYC, Intel Xeon).", "ωB97X-D3(BJ) relaxations and vibrations, and single points in four functionals, in PySCF, 2 runs (17 to 19 atoms): 2,009 to 3,734 s each on 8 vCPUs (AMD EPYC).", "ωB97X-D3(BJ) relaxations and vibrations, and single points in four functionals, in PySCF (2 atoms): 10 s on 4 vCPUs (AMD EPYC).", "search for a reaction's path, with the learned potential OrbMol-v2 (19 atoms): 627 s on 16 vCPUs (AMD EPYC).", "ωB97X-D3(BJ) single points along a path, in PySCF (19 atoms): 967 s on 8 vCPUs (AMD EPYC).", "ωB97X-D3(BJ) relaxation of a complex, its vibrations, and single points in four functionals, in PySCF (19 atoms): 3,119 s on 8 vCPUs (Intel Xeon)."]}